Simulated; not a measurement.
{"material": "Cmcm Pd₃Te₂(110) on P-3m1 La₂O₃(0001)", "family": "metals on semiconductors and insulators", "design": {"substrate": "La2O3", "film": "Pd3Te2", "fit": 1}, "method": "One abrupt interface between two stoichiometric slabs in vacuum, at 0 K, with the film strained to the substrate. Indices are on the axes of each space group's standard setting. Each crystal was relaxed beforehand in r²SCAN+rVV10 in VASP. The learned potential PET-MAD ranked its faces and endings, and with D3 chose the arrangement, and but for magnetic metals and some other magnets set the film's thinning and inner displacements and each slab's far face, which DFT holds as they are. r²SCAN+rVV10 in our DFT code (PAW, 480 eV, dipole correction) relaxed up to 6 Å on each side of the interface, and the same atoms of each slab alone, for up to three pairs of endings. The values are those of the pair with the highest work of separation less the cost of its two cuts, which is the potential's less what the bare slabs gain in DFT. Band edges are those of the unstrained bulk crystals in HSE06, plus any spin–orbit shift from r²SCAN in VASP, lined up by the atoms' potentials in each slab's middle, and followed to the interface along any field there.", "check_against_measurements": {"summary": "The barriers were compared with published measurements on 249 pairs, whatever face was measured and with a pair's two barriers related by its measured gap, and were 0.45 eV off for electrons and 0.53 for holes (root mean square), with the largest misses on wide gaps. Their differences between two substrates under one metal beat predicting none, though for electrons only narrowly without the gaps of over 5 eV, but those between two metals on one substrate didn't: they were 0.44 eV off against 0.38, though 70% of those measured at 0.2 eV or more had the right sign. The works were compared with those of 62 pairs, mostly from liquid drops on ceramics or glass and then raised by 28% (the median by which the solid metals' calculated surface energies exceed their liquids' measured surface tensions), and were 0.76 J/m² too high on average, most of all on nitrides, SiC and diamond, and their differences were worse than predicting none (1.04 against 0.54 J/m²). The dipole is unchecked. Where two metals' barriers were calculated to differ by 0.65 eV or more, the measured difference was typically a third of that, so a ranking of metals is the calculation's, and may not hold in real contacts. The 25 electron barriers that were calculated at 0.6 eV or less, with 1.5 eV or more for holes, were 0.5 eV too low on average. About a fifth of the library was added after this comparison: most of its magnets, ordered alloys and semimetals, every crystal of over 24 atoms, and those with Pr, Nd or a noble gas. Eleven electron barriers with those metals, seven of them Cr's, were then 0.77 eV off, or 0.43 without Cr on BN, which was 2.2 eV too low. Three more were stopped unfinished.", "properties": {"electron barrier": {"bar": "missed, with an error in a change of substrate of 0.63 eV, against a bar of 0.40 and 1.31 for predicting no change", "least_change_taken_as_resolved": "0.65 eV"}, "hole barrier": {"bar": "missed, with an error in a change of substrate of 0.80 eV, against a bar of 0.40 and 1.71 for predicting no change", "least_change_taken_as_resolved": "0.8 eV"}}, "failed": {"a barrier's change between two metals on one substrate": "an error of 0.44 eV, against a bar of 0.40 and 0.38 for predicting no change", "work of separation": "an error in a change of 1.04 J/m², against a bar of 0.45 and 0.54 for predicting no change"}}, "known_limit": "Against measurements of liquid metals on crystals with a gap, this method's works of separation did worse than predicting no change. They are those of ideal, clean faces, and can be many times the measured ones, above all on diamond, SiC and nitrides.", "warnings": ["Nothing tests how far the two crystals would react in time, or whether this interface could be grown. Other faces, endings or oxygen contents can give very different values."], "substrate": {"formula": "La2O3", "space_group": "P-3m1", "lattice_lengths_A": [3.924, 3.924, 6.077], "face": "(0001)", "cells_in_the_ending": 1, "outer_planes_before_relaxing": "O, La at 0.7 Å, O at 2.1 Å", "on_the_relaxed_bare_face": "each element's outermost atom lies at a depth of 0.0 Å for O and 0.6 Å for La", "hse06_gap_eV": 5.27, "r2scan_rvv10_gap_without_spin_orbit_coupling_eV": 4.18, "spin_orbit_coupling_included": true, "bare_ionisation_energy_eV": 6.37, "bare_electron_affinity_eV": 1.09}, "film": {"formula": "Pd3Te2", "space_group": "Cmcm", "lattice_lengths_A": [3.875, 12.691, 7.969], "face": "(110)", "cells_in_the_ending": 1, "outer_planes_before_relaxing": "Pd₂Te, Pd₂ at 0.9 Å, Pd₂Te at 1.6 Å, Te₂ at 2.7 Å", "on_the_relaxed_bare_face": "each element's outermost atom lies at a depth of 0.0 Å for Te and 0.9 Å for Pd", "note": "The lattice lengths are the unstrained crystal's, and the bare levels the strained film's.", "bare_work_function_eV": 4.96}, "fit": "1 cell of Pd₃Te₂(110) on 4 of La₂O₃(0001), with [1-10] along [1-100], in 53.3 Å² and 100 atoms; the film is strained by +2.4% and −1.5% in the plane and −0.3% along its normal", "values": {"electron_barrier_eV": 2.93, "hole_barrier_eV": 2.35, "work_of_separation_J_per_m2": 0.83, "shortest_distance_across_A": 2.21, "interface_dipole_eV": 0.94}, "standard_errors": {}, "definitions": {"electron_barrier_eV": "The substrate's conduction edge less the Fermi level.", "hole_barrier_eV": "The Fermi level less the substrate's valence edge.", "work_of_separation_J_per_m2": "The energy to part the interface into two relaxed slabs, with the film still strained.", "shortest_distance_across_A": "The shortest distance between an atom of the substrate and one of the film.", "interface_dipole_eV": "How far joining raises the film's levels against the substrate's, from where a common vacuum level puts them."}, "search": ["the learned potential PET-MAD, with D3's dispersion, relaxed 48 placings of 3 pairs of endings, and has a work of separation of 1.01 J/m² for this one", "La₂O₃ ends, before relaxing and in one cell of its face, in O, La at 0.7 Å, O at 2.1 Å", "Pd₃Te₂ ends, before relaxing and in one cell of its face, in Pd₂Te, Pd₂ at 0.9 Å, Pd₂Te at 1.6 Å, Te₂ at 2.7 Å"], "other_endings": ["in the same DFT with Pd₃Te₂ ending in Te, Pd₂Te at 1.2 Å, Pd₂ at 1.9 Å, Pd₂Te at 2.6 Å (the cut goes through a plane of Te₂, and leaves it partly filled, with Te), which ranks 0.34 J/m² behind: electron barrier 3.43 eV, hole barrier 1.84 eV, dipole +0.36 eV and work of separation 0.44 J/m², with a bare work function of 4.89 eV for Pd₃Te₂ and Pd–O nearest across (its joined cell's furthest atom, of Te, moved 0.49 Å)", "in the same DFT with Pd₃Te₂ ending in Te₂, Pd₂Te at 1.2 Å, Pd₂ at 1.9 Å, Pd₂Te at 2.6 Å, which ranks 0.43 J/m² behind: electron barrier 3.40 eV, hole barrier 1.87 eV, dipole +0.17 eV and work of separation 0.40 J/m², with a bare work function of 4.67 eV for Pd₃Te₂ and Te–O nearest across (its joined cell's furthest atom, of Te, moved 0.35 Å)"], "bonding": "shortest distance across 2.21 Å (Pd–O, the film's atom first); contacts within 1.17 times their covalent radii and 0.7 Å of both atoms' shortest: Pd–O 5.6 per nm² at 2.21–2.31 Å, Te–La 5.6 per nm² at 3.22–3.87 Å, Pd–La 5.6 per nm² at 3.26–3.85 Å", "structure": {"cell_A": [[0.0, 6.797, 0.0], [-7.848, 0.0, 0.0], [0.0, 0.0, 44.8]], "symbols": "O La O La O O La O La O O La O La O O La O La O O La O La O O La O La O O La O La O O La O La O O La O La O O La O La O O La O La O O La O La O Te Te Te Pd Pd Pd Pd Pd Pd Te Te Te Te Pd Pd Pd Pd Pd Pd Te Te Te Te Pd Pd Pd Pd Pd Pd Te Te Te Te Pd Pd Pd Pd Pd Pd Te", "substrate_atoms": 60, "positions_from_the_learned_potential_A": [[-3.93, 2.26, 6.54], [-1.96, 1.13, 7.17], [-3.92, 0.01, 8.71], [-3.93, 2.26, 10.2], [-1.96, 1.13, 10.87], [-3.92, 2.27, 12.64], [-1.96, 1.13, 13.3], [-3.92, 0.0, 14.79], [-3.92, 2.27, 16.28], [-1.96, 1.13, 16.94], [-3.94, 2.25, 18.96], [-1.92, 1.01, 19.41], [-3.6, 6.55, 20.92], [-3.8, 2.38, 22.13], [-1.82, 1.28, 22.92], [-5.89, 5.66, 6.54], [-3.93, 4.53, 7.17], [-5.88, 3.4, 8.71], [-5.89, 5.66, 10.2], [-3.92, 4.53, 10.87], [-5.89, 5.66, 12.64], [-3.92, 4.53, 13.3], [-5.89, 3.4, 14.79], [-5.89, 5.66, 16.28], [-3.92, 4.53, 16.94], [-5.87, 5.71, 18.67], [-3.93, 4.61, 19.39], [-5.92, 3.92, 21.0], [-5.83, 5.7, 22.52], [-3.92, 4.4, 23.2], [-0.0, 2.26, 6.54], [-5.89, 1.13, 7.17], [-7.85, 0.01, 8.71], [-0.0, 2.26, 10.2], [-5.88, 1.13, 10.87], [-0.0, 2.27, 12.64], [-5.89, 1.13, 13.3], [0.0, 0.0, 14.79], [-0.0, 2.27, 16.28], [-5.89, 1.13, 16.94], [-7.84, 2.24, 18.79], [-5.94, 1.08, 19.44], [-0.26, 6.58, 20.78], [-7.76, 2.51, 22.42], [-5.87, 1.23, 21.91], [-1.96, 5.66, 6.54], [-0.0, 4.53, 7.17], [-1.96, 3.4, 8.71], [-1.96, 5.66, 10.2], [-7.85, 4.53, 10.87], [-1.96, 5.66, 12.64], [-0.0, 4.53, 13.3], [-1.96, 3.4, 14.79], [-1.96, 5.66, 16.28], [-0.0, 4.53, 16.94], [-1.98, 5.64, 18.6], [-0.01, 4.58, 19.4], [-1.85, 3.57, 21.04], [-1.96, 5.72, 22.52], [-7.79, 4.68, 23.3], [-2.4, 0.12, 38.26], [-6.16, 0.11, 38.26], [-0.35, 3.49, 37.74], [-5.79, 2.44, 36.99], [-2.76, 2.45, 36.99], [-0.35, 0.91, 36.76], [-4.28, 0.04, 36.38], [-6.78, 5.22, 36.17], [-1.77, 5.22, 36.18], [-4.27, 4.21, 35.74], [-2.28, 0.93, 34.65], [-6.27, 0.93, 34.66], [-0.35, 4.59, 33.85], [-5.71, 3.49, 33.5], [-2.85, 3.5, 33.49], [-0.36, 1.99, 33.0], [-4.27, 1.09, 32.73], [-6.75, 6.37, 32.25], [-1.77, 6.34, 32.25], [-4.29, 5.3, 31.98], [-2.31, 2.11, 31.01], [-6.24, 2.12, 31.01], [-0.34, 5.73, 30.04], [-5.72, 4.66, 29.77], [-2.86, 4.69, 29.77], [-0.37, 3.18, 29.22], [-4.26, 2.3, 29.0], [-6.81, 0.74, 28.54], [-1.8, 0.71, 28.62], [-4.3, 6.5, 28.38], [-2.22, 3.31, 27.14], [-6.16, 3.39, 27.25], [-0.47, 6.74, 26.35], [-5.81, 5.82, 26.23], [-2.92, 5.74, 26.2], [-0.38, 4.23, 25.45], [-4.44, 3.5, 25.21], [-6.8, 1.73, 25.29], [-1.85, 1.84, 25.02], [-4.36, 0.79, 24.84]], "relaxed_positions_A": [[-3.93, 2.26, 6.54], [-1.96, 1.13, 7.17], [-3.92, 0.01, 8.71], [-3.93, 2.26, 10.2], [-1.96, 1.13, 10.87], [-3.92, 2.27, 12.64], [-1.96, 1.13, 13.3], [-3.92, 0.0, 14.79], [-3.92, 2.27, 16.28], [-1.96, 1.13, 16.94], [-3.94, 2.25, 18.95], [-1.93, 1.02, 19.41], [-3.66, 6.55, 20.92], [-3.86, 2.36, 22.14], [-1.88, 1.25, 22.96], [-5.89, 5.66, 6.54], [-3.93, 4.53, 7.17], [-5.88, 3.4, 8.71], [-5.89, 5.66, 10.2], [-3.92, 4.53, 10.87], [-5.89, 5.66, 12.64], [-3.92, 4.53, 13.3], [-5.89, 3.4, 14.79], [-5.89, 5.66, 16.28], [-3.92, 4.53, 16.94], [-5.88, 5.72, 18.69], [-3.93, 4.6, 19.38], [-5.91, 3.84, 20.96], [-5.85, 5.66, 22.48], [-3.94, 4.4, 23.2], [-0.0, 2.26, 6.54], [-5.89, 1.13, 7.17], [-7.85, 0.01, 8.71], [-0.0, 2.26, 10.2], [-5.88, 1.13, 10.87], [0.0, 2.27, 12.64], [-5.89, 1.13, 13.3], [0.0, 0.0, 14.79], [0.0, 2.27, 16.28], [-5.89, 1.13, 16.94], [-7.83, 2.24, 18.82], [-5.92, 1.09, 19.45], [-0.26, 6.58, 20.83], [-7.83, 2.43, 22.36], [-5.91, 1.2, 21.98], [-1.96, 5.66, 6.54], [-0.0, 4.53, 7.17], [-1.96, 3.4, 8.71], [-1.96, 5.66, 10.2], [-7.85, 4.53, 10.87], [-1.96, 5.66, 12.64], [0.0, 4.53, 13.3], [-1.96, 3.4, 14.79], [-1.96, 5.66, 16.28], [0.0, 4.53, 16.94], [-1.97, 5.65, 18.62], [-0.01, 4.58, 19.4], [-1.88, 3.53, 21.02], [-1.98, 5.69, 22.53], [-7.81, 4.61, 23.27], [-2.31, 0.2, 38.31], [-6.07, 0.19, 38.31], [-0.26, 3.58, 37.79], [-5.69, 2.52, 37.05], [-2.67, 2.53, 37.04], [-0.26, 1.0, 36.81], [-4.18, 0.12, 36.43], [-6.68, 5.3, 36.22], [-1.68, 5.3, 36.23], [-4.18, 4.29, 35.79], [-2.19, 1.01, 34.71], [-6.18, 1.02, 34.71], [-0.26, 4.67, 33.9], [-5.62, 3.58, 33.55], [-2.76, 3.58, 33.54], [-0.27, 2.07, 33.05], [-4.18, 1.17, 32.78], [-6.66, 6.46, 32.3], [-1.68, 6.42, 32.3], [-4.19, 5.39, 32.04], [-2.22, 2.2, 31.07], [-6.15, 2.2, 31.07], [-0.25, 5.81, 30.09], [-5.63, 4.75, 29.82], [-2.76, 4.78, 29.82], [-0.3, 3.24, 29.31], [-4.15, 2.37, 29.08], [-6.75, 0.81, 28.54], [-1.75, 0.74, 28.64], [-4.24, 6.56, 28.43], [-2.15, 3.33, 27.21], [-6.08, 3.37, 27.41], [-0.44, 6.73, 26.34], [-5.79, 5.79, 26.3], [-2.9, 5.74, 26.26], [-0.39, 4.22, 25.42], [-4.39, 3.51, 25.29], [-6.78, 1.78, 25.39], [-1.87, 1.83, 25.09], [-4.37, 0.79, 24.91]], "largest_force_eV_per_A": 0.031}, "run_times": ["structure search with the learned potential PET-MAD and D3 (100 atoms): 355 s on 16 vCPUs (AMD EPYC).", "r²SCAN+rVV10 potentials and edges of a bulk crystal in our DFT code (5 atoms): 6 s on 16 vCPUs (AMD EPYC).", "HSE06 band edges of a bulk crystal in our DFT code (5 atoms): 7 s on 16 vCPUs (AMD EPYC).", "r²SCAN+rVV10 relaxation of a slab in our DFT code, 7 runs (40 to 100 atoms): 39 to 591 s each on 16 vCPUs (AMD EPYC).", "r²SCAN+rVV10 single point of a slab in our DFT code, 7 runs (40 to 100 atoms): 55 to 247 s each on 16 vCPUs (AMD EPYC, Intel Xeon)."]}